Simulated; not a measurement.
{"formula": "Ti2Pd9Ge", "space_group": "P4/mmm", "property": "orbital make-up of the electronic states", "method": {"name": "r²SCAN, with Löwdin's projections of the states", "program": "our DFT code", "known_error": "In our tests on 61 crystals, our DFT code and VASP agreed within 0.05 eV on a centre and 1 point on a share nine times in ten, but another choice of orbitals often changes a share by 10 to 60% of itself, and typically moves a centre by 0.1 eV, or by 0.3 for an early metal's d and 0.7 for a metal's p."}, "notes": ["Our DFT code projects the states on free atoms' orbitals, made orthogonal by Löwdin's method, and our own script averages over energy, so counts and shares are approximate.", "A shell's centre is the mean energy of the middle 80% of its filled states, over all its element's atoms, and its marks are the means around their 10% and 90% points. Its count includes its share of the bonds, so a formally empty shell has one too.", "Energies are from the Fermi level, and states are counted down to −12 eV, or −17 for Ti 3d, Ge 4s and Ge 4p. A shell may have gaps between its marks, so its centre is a mean and needn't be a level. Weight in a distant band can pull a mark far out, and the centre too.", "Densities of states are of both spins, and are converged to about 5%, except beside narrow peaks and in dips. Those at the Fermi level are averaged over about 0.1 eV, so beside a steep edge they take in its tail.", "The rest of the states lies in shells that aren't named, such as most elements' outer s, or in no orbital, as between the atoms. Most metals' empty p shells aren't projected on, so their neighbours' counts and shares take in part of that weight."], "values": {"filled_shells": {"Ti 3d": {"electrons_per_atom": 2.6, "centre_eV": -2.82, "lower_mark_eV": -5.2, "upper_mark_eV": -0.7}, "Pd 4d": {"electrons_per_atom": 9.3, "centre_eV": -3.34, "lower_mark_eV": -5.2, "upper_mark_eV": -1.3}, "Ge 4s": {"electrons_per_atom": 1.5, "centre_eV": -8.82, "lower_mark_eV": -10.6, "upper_mark_eV": -1.7}, "Ge 4p": {"electrons_per_atom": 2.6, "centre_eV": -4.53, "lower_mark_eV": -6.3, "upper_mark_eV": -1.2}}, "states_at_the_fermi_level_per_eV_per_atom": 0.17, "mean_states_per_eV_per_atom_in_ranges_from_the_fermi_level": {"−1.5 to 0 eV": 0.68, "−0.3 to 0 eV": 0.18, "0 to 0.3 eV": 0.2, "0 to 1.5 eV": 1.0}, "shares_at_the_fermi_level_percent": {"Pd 4d": 32, "Ti 3d": 27, "Ge 4p": 20, "Ge 4s": 1, "the rest": 20}, "states_at_the_fermi_level_per_eV_per_atom_of_its_element": {"Ti 3d": 0.28, "Pd 4d": 0.073, "Ge 4s": 0.018, "Ge 4p": 0.41}}, "structure": {"cell": {"a": 3.893, "c": 11.689}, "sites": [["Ti", "2g", 0, 0, 0.3329], ["Pd", "1c", 0.5, 0.5, 0], ["Pd", "2e", 0, 0.5, 0.5], ["Pd", "2h", 0.5, 0.5, 0.334], ["Pd", "4i", 0, 0.5, 0.1695], ["Ge", "1a", 0, 0, 0]], "relaxed_in": "r²SCAN", "starting_structure": "a guess, made by putting other elements into a known structure and scaling its cell"}, "ground_state": {"method": "r²SCAN", "program": "our DFT code", "energy_above_hull_meV_per_atom": 26, "magnetic_order": "none"}, "notes_on_the_results": {"notes": ["Within 1.5 eV of the Fermi level the density of states, per eV and atom and averaged over about 0.1 eV, is highest (1.95) at +0.95 eV. It stays above half of that from +0.63 to +1.33 eV. Within 1.5 eV of the Fermi level it is lowest (0.17) at +0.05 eV."]}, "run_times": {"this_property": ["Our DFT code, r²SCAN single point with density of states (12 atoms, 243 k-points, 1,734-point k-mesh for the density of states): 31 s on 16 vCPUs (Intel Xeon)."]}}